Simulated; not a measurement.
{"formula": "GeAs2O7", "space_group": "P-1", "property": "dielectric response", "method": {"name": "r²SCAN perturbation theory, at 0 K", "program": "dft", "known_error": "In our tests against measurements, in r²SCAN, electronic permittivities of main-group and closed-shell compounds were typically 4% too high (65 crystals), and static ones under 20 were 4% off (85, mostly measured at room temperature)."}, "notes": ["The indices and the reflectance, at normal incidence, hold well below the gap and above the vibrations, and the polarisability is by Clausius and Mossotti's relation. A single permittivity is a mean over directions, and the single index and the reflectance follow from the mean electronic permittivity. The principal indices are listed lowest first, and the birefringence is their spread.", "Tensors have x along a and y in the plane of a and b, and a Born tensor is that of the atom at its site's listed position, with a row for each direction of the field. An element's sites are numbered in the structure's order.", "The listed frequencies are harmonic, at Γ and transverse, with each degenerate set given once. Stability away from Γ wasn't calculated.", "The remaining notes are on the crystal's structure and ground state.", "The gap in r²SCAN is typically 20 to 30% too narrow, by our tests."], "structure": {"cell": {"a": 4.831, "b": 7.012, "c": 7.926, "alpha": 90.84, "beta": 92.68, "gamma": 104.26}, "sites": [["Ge", "1a", 0, 0, 0], ["Ge", "1h", 0.5, 0.5, 0.5], ["As", "2i", 0.0267, 0.6346, 0.2589], ["As", "2i", 0.3987, 0.7642, 0.8084], ["O", "2i", 0.1426, 0.8384, 0.1498], ["O", "2i", 0.1501, 0.3387, 0.5699], ["O", "2i", 0.1949, 0.5398, 0.8786], ["O", "2i", 0.2091, 0.9326, 0.822], ["O", "2i", 0.311, 0.2088, 0.0619], ["O", "2i", 0.3205, 0.5535, 0.2997], ["O", "2i", 0.4425, 0.7309, 0.6022]], "relaxed_in": "r²SCAN", "starting_structure": "a guess, made by putting other elements into another crystal's structure, and relaxing or resizing it with learned potentials"}, "values": {"static_permittivity": 7.15, "electronic_permittivity": 3.09, "ionic_permittivity": 4.06, "refractive_index": 1.76, "principal_refractive_indices": [1.733, 1.757, 1.782], "birefringence": 0.049, "reflectance_below_the_gap": 0.075, "electronic_polarisability_Å3_per_formula_unit": 12.7, "static_permittivity_tensor": [[7.81, -0.04, -0.32], [-0.04, 6.94, 0.72], [-0.32, 0.72, 6.69]], "electronic_permittivity_tensor": [[3.17, -0.01, -0.02], [-0.01, 3.04, 0.05], [-0.02, 0.05, 3.06]], "born_charges_e": [{"site": "Ge1", "mean": 4.65, "tensor": [[4.78, 0.85, -0.78], [-1.19, 4.98, 0.1], [0.77, 0.29, 4.2]]}, {"site": "Ge2", "mean": 4.24, "tensor": [[4.88, -0.12, 0.89], [-0.31, 3.21, -0.09], [-1.23, 0.47, 4.63]]}, {"site": "As1", "mean": 3.74, "tensor": [[3.76, -0.18, 0.07], [0.47, 3.72, -0.27], [0.32, -0.73, 3.73]]}, {"site": "As2", "mean": 3.67, "tensor": [[3.81, -0.08, -0.2], [0.4, 3.86, 0.73], [-0.15, 0.83, 3.35]]}, {"site": "O1", "mean": -1.81, "tensor": [[-1.23, 0.14, -0.12], [0.2, -2.37, 0.97], [-0.19, 0.96, -1.82]]}, {"site": "O2", "mean": -1.59, "tensor": [[-1.99, -0.35, 0.59], [-0.32, -1.09, 0.21], [0.68, 0.28, -1.71]]}, {"site": "O3", "mean": -1.67, "tensor": [[-1.34, -0.71, -0.05], [-0.76, -2.41, -0.3], [-0.11, -0.38, -1.25]]}, {"site": "O4", "mean": -1.69, "tensor": [[-2.04, 0.54, 0.63], [0.73, -1.63, -0.45], [0.54, -0.47, -1.4]]}, {"site": "O5", "mean": -1.75, "tensor": [[-2.17, -0.57, -0.59], [-0.63, -1.63, -0.55], [-0.7, -0.45, -1.46]]}, {"site": "O6", "mean": -1.72, "tensor": [[-2.36, 0.55, -0.75], [0.39, -1.07, 0.26], [-0.6, 0.3, -1.73]]}, {"site": "O7", "mean": -1.62, "tensor": [[-1.28, 0.3, 0.36], [0.26, -1.47, -0.61], [0.44, -0.73, -2.12]]}], "infrared_active_frequencies_cm-1": [117, 141, 184, 193, 208, 231, 236, 239, 258, 269, 286, 307, 330, 338, 342, 374, 438, 450, 476, 487, 531, 541, 590, 792, 851, 869, 876, 894, 911, 930], "permittivity_that_each_adds": [0.02, 0.01, 0.02, 0.14, 0.11, 0.16, 0.17, 0.36, 0.28, 0.42, 0.38, 0.02, 0.38, 0.1, 0.19, 0.03, 0.13, 0.09, 0.02, 0.1, 0.09, 0.09, 0.08, 0.17, 0.19, 0.17, 0.04, 0.06, 0.03, 0.01], "other_optical_frequencies_cm-1": [78, 94, 98, 164, 189, 212, 234, 256, 262, 313, 324, 354, 375, 393, 426, 447, 460, 489, 525, 619, 773, 821, 830, 839, 900, 948, 986], "highest_polar_longitudinal_frequency_cm-1": 983}, "ground_state": {"method": "r²SCAN", "program": "dft", "energy_above_hull_meV_per_atom": 0, "magnetic_order": "none"}, "notes_on_the_results": {"notes": ["Of the 4.06 that the ions add to the mean permittivity, 0.42 comes from the vibration at 269 cm⁻¹ (kinetic energy 47% O and 47% Ge), 0.38 from that at 330 cm⁻¹ (70% O, 19% As and 11% Ge) and 0.38 from that at 286 cm⁻¹ (60% O, 28% Ge and 12% As). The lowest vibration that adds 0.1 or more is at 193 cm⁻¹ (44% O, 35% Ge and 22% As), and adds 0.14. The polar vibrations' mean frequency, weighted by what each adds and taken over inverse squares, is 305 cm⁻¹. That leaves out those under 193 cm⁻¹, which together add only 0.05.", "The lowest optical vibration's kinetic energy is 73% O and 27% As, and the highest one's 85% O and 15% As.", "The structure's symmetry forbids piezoelectricity."]}, "run_times": {"this_property": ["r²SCAN DFPT Γ-point phonons, permittivity and Born charges with their ground state (20 atoms, 40 k-points, further k-points of its own for the field's response): 56 s on 16 vCPUs (AMD EPYC)."]}}